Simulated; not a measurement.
{"reaction": "Co(EtCp)2 + H → Co(cyclo[C(CHCH3)CHCHCHCH])(EtCp) + H2", "what": "Abstraction in the gas: H takes H from C.", "abbreviations": {"EtCp": "ethylcyclopentadienyl, C7H9"}, "about": "One reaction of two uncharged molecules in the gas. The first is a precursor for atomic layer or chemical vapour deposition, a fragment of one or the product of its earlier exchanges, and the other a co-reactant, etchant, by-product or radical that it may meet. Such reactions run where doses overlap, and are only analogues of those on a surface. The reaction was listed by rule, so the same pair may react faster in another way, and its molecules may never have been made. Each is taken as a monomer, though some, such as BH3 and many of Al's, dimerise. Formulas show which atoms are joined, and no multiple bonds.", "method": {"program": "PySCF 2.15.1, in Gaussian basis sets with density fitting. Elements beyond Kr have scalar-relativistic core potentials, and lighter ones no relativity.", "search": "The learned potential OrbMol-v2 searched each molecule's shapes, conformers and spins. It sought the path from random guesses with the bonds half made, and by drawing the free molecules together, and followed each saddle down on both sides. Isomers of one complex are taken to interconvert freely.", "structures": "The lowest few forms of each molecule and the lowest path's saddles were relaxed in ωB97X-D3(BJ), in def2-TZVP with def2-SVP on C and H. So were that path's intermediates, and the reactants' complex and the deepest one where the potential binds them by over 34 kJ/mol, in one whole spin. That functional also gave the harmonic vibrations (by finite differences), the dipoles, the Mayer bond orders and the Hirshfeld charges, whose free atoms are spherical, spin-restricted Hartree–Fock ones.", "energies": "Single points on those structures in def2-TZVPD, with no counterpoise correction. ωB97M-V is the main method, and each molecule has the spin that is lowest in it. Open shells are unrestricted, and so is a singlet saddle, pair's complex or molecule with a partly filled d shell, where ωB97X-D3(BJ) finds that lower. Those states were tested for stability only in that functional, from which the others start. The d⁰ molecules of Cr, Ru and Os were tested too, unless a doubt says otherwise, but are taken as open shells only where all four functionals prefer that by 8 kJ/mol or more, since exact exchange favours it. Other singlet molecules are restricted and untested. r²SCAN has no exact exchange, and usually puts barriers too low. Spin–orbit coupling is left out, but for the levels of free O, OH and halogen atoms, which are from separate first-order PBE0 runs in our DFT code.", "thermal_terms": "Ideal gases at 1 bar, of rigid rotors with unscaled harmonic vibrations, each in one conformer. The entropy of modes under about 100 cm⁻¹ is damped by Grimme's formula. All the methods share these terms.", "rates": "Transition-state theory from the free reactants over each saddle, with Eckart's tunnelling. That is in series with their meeting, as hard spheres 5 Å across, and with the products' parting, by detailed balance with such a meeting (or for a single product, with its falling apart at kT/h). They're forward rates, in the limit of high pressure, with any complex in a steady state. An error of 10 kJ/mol changes one eightfold at 300 °C. The shared entropies' error can be tenfold too, and isn't in the spread."}, "known_errors": ["Against measurements on small molecules, ωB97M-V missed three of our five marks. Its reaction enthalpies are off by 7 kJ/mol on average (8%) in 27 cases with no transition metal, which passed, and by 20 (24%) in 14 with one, which missed. Its 16 rates of abstraction are off threefold on average, which passed. Its 12 other rates are off twentyfold, and their changes between like cases by 106%, which missed. The worst are its only two of transition metals: Ti(NMe2)4 with NH3 is ten million times too slow, for no known reason, and Fe(CO)4 with H2, which changes spin, 20,000 times too fast. Its 20 activation energies are off by 7 kJ/mol (42%), which missed. In that order CCSD(T), which lacks that Ti case, is off by 6%, 16%, elevenfold, eightfold and 21%. Four more cases have no calculated rate. Nearly all the rates are of silanes and germanes, and none is of Mo, W, Ru, Rh or Ir, nor of an exchange between centres, a silylation, an addition to an oxo or a transfer of O.", "In 47 random cases with a rate, most of them small, a separate search from other random starts gave one over ten times higher in 1 (2%), by 300,000 times, and over ten times lower in 2.", "DFT refines only the potential's lowest saddle for a stage, unless that fails. "], "molecules": {"Co(EtCp)2": {"spin": "doublet", "other_spins_over_it_kJ_mol": {"quartet": {"ωB97M-V": 13.8, "PW6B95-D3(BJ)": 22.4, "PBE0-D3(BJ)": 17.1, "r²SCAN-D4": 60.4}}, "reacting_bonds": ["C–H 1.10 Å, order 0.94"], "charges_e": ["Co +0.11", "C -0.07"], "dipole_D": 0.55, "symmetry_number": 2}, "H": {"spin": "doublet", "dipole_D": 0.0, "symmetry_number": 1}, "Co(cyclo[C(CHCH3)CHCHCHCH])(EtCp)": {"spin": "triplet", "other_spins_over_it_kJ_mol": {"singlet": {"ωB97M-V": 31.4, "PW6B95-D3(BJ)": 30.1, "PBE0-D3(BJ)": 39.9, "r²SCAN-D4": -0.9}}, "charges_e": ["Co +0.22"], "dipole_D": 0.95, "symmetry_number": 1}, "H2": {"spin": "singlet", "reacting_bonds": ["H–H 0.76 Å, order 1.00"], "dipole_D": 0.0, "symmetry_number": 2}}, "reaction_enthalpy_at_298_K_kJ_mol": {"ωB97M-V": -69.2, "PW6B95-D3(BJ)": -72.1, "PBE0-D3(BJ)": -74.0, "r²SCAN-D4": -78.7, "range": "9.5 kJ/mol, 13% of their mean size", "signs": "agree"}, "of_which_zero_point_kJ_mol": -7.3, "reaction_entropy_at_298_K_J_mol_K": 32.0, "ωB97M-V_reaction_free_energy_at_1_bar_kJ_mol": {"100 °C": -80.8, "200 °C": -83.5, "300 °C": -86.1, "400 °C": -88.6}, "paths": [{"whole_spin": "triplet", "tries": 224, "path": "The lowest found. A lower one may exist.", "stages": [{"saddle_between": "the reactants' complex and the products' complex, by descents on the potential, whose saddle is like this one", "imaginary_mode_cm-1": "1362i", "enthalpy_over_the_free_reactants_at_298_K_kJ_mol": {"ωB97M-V": 14.9, "PW6B95-D3(BJ)": 3.9, "PBE0-D3(BJ)": -1.0, "r²SCAN-D4": -19.9, "range": "34.8 kJ/mol, 351% of their mean size", "signs": "differ"}, "of_which_zero_point_kJ_mol": -7.2, "entropy_at_298_K_J_mol_K": -92.2, "parting": ["C–H 1.26 Å, order 0.58"], "forming": ["H–H 1.03 Å, order 0.39"], "charge_on_the_first_reactants_atoms_e": 0.04, "spin_on_them": 1.49, "structure_Å": "Co 0.00 0.00 0.00; C 1.28 -1.31 -3.37; H 1.75 -0.39 -2.99; H 2.04 -1.86 -3.96; H 0.47 -1.01 -4.06; C 0.75 -2.16 -2.23; H 1.55 -2.64 -1.65; H 0.22 -3.16 -2.79; C -0.28 -1.56 -1.36; C -1.19 -0.50 -1.72; H -1.17 0.07 -2.64; C -2.00 -0.24 -0.59; H -2.75 0.54 -0.51; C -1.68 -1.21 0.43; H -2.15 -1.27 1.41; C -0.66 -2.04 -0.06; H -0.18 -2.86 0.48; C 3.23 -1.86 0.80; H 4.05 -2.50 0.45; H 2.28 -2.42 0.69; H 3.38 -1.68 1.87; C 3.18 -0.55 0.01; H 3.14 -0.76 -1.07; H 4.12 0.00 0.17; C 2.03 0.35 0.38; C 1.52 1.42 -0.44; H 1.86 1.66 -1.45; C 0.48 2.06 0.26; H -0.14 2.87 -0.11; C 0.33 1.38 1.52; H -0.41 1.63 2.28; C 1.34 0.39 1.62; H 1.48 -0.29 2.46; H -0.18 -3.96 -3.31"}], "lowest_complexes_found": [{"what": "the reactants' complex", "enthalpy_over_the_free_reactants_at_298_K_kJ_mol": {"ωB97M-V": -91.8, "PW6B95-D3(BJ)": -94.5, "PBE0-D3(BJ)": -97.0, "r²SCAN-D4": -104.9, "range": "13.1 kJ/mol, 13% of their mean size", "signs": "agree"}, "entropy_at_298_K_J_mol_K": -82.8, "parting": ["C–H 1.10 Å, order 0.94"], "forming": ["H–H 2.83 Å, order 0.00"], "other_bonds_between_the_two": ["Co–H 1.45 Å, order 0.73", "C–H 2.02 Å, order 0.17"], "charge_on_the_first_reactants_atoms_e": -0.01, "spin_on_them": 2.08}]}], "rates": {"°C": [100, 200, 300, 400], "log10_rate_constant_cm3_per_molecule_and_s": {"ωB97M-V": [-12.8, -12.4, -12.1, -11.8], "PW6B95-D3(BJ)": [-11.5, -11.3, -11.1, -11.0], "PBE0-D3(BJ)": [-11.0, -10.9, -10.8, -10.7], "r²SCAN-D4": [-8.9, -9.1, -9.2, -9.3], "range": [3.9, 3.3, 2.9, 2.5]}, "ωB97M-V_log10_chance_per_collision": [-4.2, -3.8, -3.5, -3.3], "ωB97M-V_limited_at_300_°C_by": "a saddle", "ωB97M-V_tunnelling_factor_at_the_highest_saddle": [3.0, 2.0, 1.6, 1.4]}, "run_times": ["search over shapes, conformers and spins, with the learned potential OrbMol-v2, 2 runs (32 to 33 atoms): 369 to 531 s each on 16 vCPUs (AMD EPYC).", "ωB97X-D3(BJ) relaxations and vibrations, and single points in four functionals, in PySCF, 2 runs (32 to 33 atoms): 18,041 to 19,121 s each on 16 vCPUs (AMD EPYC).", "ωB97X-D3(BJ) relaxations and vibrations, and single points in four functionals, in PySCF, 2 runs (1 to 2 atoms): 3 to 8 s each on 4 vCPUs (AMD EPYC).", "search over shapes, conformers and spins, with the learned potential OrbMol-v2 (2 atoms): 12 s on 4 vCPUs (Intel Xeon).", "search for a reaction's path, with the learned potential OrbMol-v2, 2 runs (34 atoms): 2,076 to 2,208 s each on 16 vCPUs (AMD EPYC).", "ωB97X-D3(BJ) saddle search and vibrations, and single points in four functionals, in PySCF (34 atoms): 10,848 s on 16 vCPUs (AMD EPYC).", "ωB97X-D3(BJ) relaxation of a complex, its vibrations, and single points in four functionals, in PySCF (34 atoms): 9,162 s on 16 vCPUs (AMD EPYC)."]}